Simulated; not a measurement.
{"series": "Ni clusters on monolayer 1T-HfS₂", "what_changes": "the number of atoms", "about": "These values are gathered from the members' own records, and the series may have further members that aren't given here. A pair of members is compared in the methods that have both. The methods disagree on it if two put it in opposite orders, each by more than any stated margin, and it's otherwise too close to tell if one is within that margin. Signs are counted likewise. A percentage is null where the mean size is within the margin. Agreement between methods doesn't show that they're right.", "quantities": [{"quantity": "heaped less flat, for the whole cluster (positive if flat is lower), in eV", "methods_and_checks": ["Slab DFT in our DFT code, on the lowest flat and heaped clusters that a search with learned potentials and DFT found. Each semilocal method relaxed those, and any hybrid's or VASP's values are single points. A positive binding is a gain. One that breaks or much stretches a bond of the slab counts as reacted, and is used only where no other was found, or where most clusters react. A cluster is heaped if an atom sits on top of others, or stands over 1.2 Å above one and clearly further from the slab, so an upright one counts. Any other is called flat, and can be tilted, puckered or even three-dimensional. Either may be a saddle. This method missed our own marks against measurements. In r²SCAN+rVV10, dimers' binding on metals had a median error of 47% (0.09 eV; always guessing the measured median gives 34%), too strong in 6 of 14, with the right sign in 10 of 11 changes over 0.1 eV. Lone atoms' binding, nearly all on metals, had a median error of 26% (0.53 eV; always guessing the measured median gives 15%), too strong in 21 of 26, with the right sign in 48 of 62 changes over 0.1 eV. Whether the flat cluster of six is the lower gave the observed wetting in 50 of 59 pairs, and wrongly said 'wets' in 9 and 'does not wet' in 0, while guessing that metals alone are wetted gets 50. No nitride, silica or passivated face was among these. The search can miss a form's lowest cluster, and the slab, its mesh or a sheet's cell can be too small. A search of twice the effort from another seed, on 25 random pairs whose surface mostly stays intact, ended over 0.1 eV lower for 8 of 129 structures and as much higher for 1 (by at most 1.2 eV, or 11% of that one's binding against free atoms). It found 6 forms that the first hadn't, and missed 3. With a denser mesh (and a metal one layer thicker) or a wider sheet, the binding per atom of 12 clusters of four against free atoms moved by at most 0.09 eV (2%). Heaped less flat moved by at most 0.11 eV (10% of its mean size), but for one case whose new search missed the lowest heap, by 2.0 eV."], "members": [{"member": "2 atoms", "note": "Its own record lists doubts.", "r²SCAN+rVV10": 2.71, "rev-vdW-DF2": 3.04, "HSE06+D3(BJ)": 2.08}, {"member": "3 atoms", "note": "Its own record lists doubts.", "r²SCAN+rVV10": 2.18, "rev-vdW-DF2": 2.45}, {"member": "4 atoms", "note": "Its own record lists doubts.", "r²SCAN+rVV10": 2.18, "PBEsol": 2.91, "rev-vdW-DF2": 2.23, "HSE06+D3(BJ)": 1.39}, {"member": "5 atoms", "note": "Its own record lists doubts.", "r²SCAN+rVV10": 1.81, "PBEsol": 2.48, "rev-vdW-DF2": 1.93}, {"member": "6 atoms", "note": "Its flat form's atoms differ in height by 1.4 Å, so that form isn't a level layer. A reacted structure lies 0.7 eV lower in r²SCAN+rVV10. Its own record lists doubts.", "r²SCAN+rVV10": 0.85, "PBEsol": 1.02, "rev-vdW-DF2": 0.71, "HSE06+D3(BJ)": 0.81}], "agreement": {"margin": 0.05, "all methods": {"on_each_member's_sign": {"agree": 5, "disagree": 0}, "on_each_pair's_order": {"agree": 9, "disagree": 0, "too_close_to_tell": 1}}, "rev-vdW-DF2 against r²SCAN+rVV10": {"on_each_member's_sign": {"agree": 5, "disagree": 0}, "on_each_pair's_order": {"agree": 9, "disagree": 0, "too_close_to_tell": 1}, "mean_difference": 0.126, "mean_absolute_difference_as_percent_of_the_mean_size": 9.4, "mean_absolute_difference_in_changes_between_members_as_percent_of_their_mean_size": 28.4}, "HSE06+D3(BJ) against r²SCAN+rVV10": {"on_each_member's_sign": {"agree": 3, "disagree": 0}, "on_each_pair's_order": {"agree": 3, "disagree": 0}, "mean_difference": -0.487, "mean_absolute_difference_as_percent_of_the_mean_size": 25.4, "mean_absolute_difference_in_changes_between_members_as_percent_of_their_mean_size": 40.3}, "PBEsol against r²SCAN+rVV10": {"on_each_member's_sign": {"agree": 3, "disagree": 0}, "on_each_pair's_order": {"agree": 3, "disagree": 0}, "mean_difference": 0.523, "mean_absolute_difference_as_percent_of_the_mean_size": 32.4, "mean_absolute_difference_in_changes_between_members_as_percent_of_their_mean_size": 42.1}}}, {"quantity": "binding of the last atom, against a lone adatom, in eV", "methods_and_checks": ["Slab DFT in our DFT code, on the lowest flat and heaped clusters that a search with learned potentials and DFT found. Each semilocal method relaxed those, and any hybrid's or VASP's values are single points. A positive binding is a gain. One that breaks or much stretches a bond of the slab counts as reacted, and is used only where no other was found, or where most clusters react. A cluster is heaped if an atom sits on top of others, or stands over 1.2 Å above one and clearly further from the slab, so an upright one counts. Any other is called flat, and can be tilted, puckered or even three-dimensional. Either may be a saddle. This method missed our own marks against measurements. In r²SCAN+rVV10, dimers' binding on metals had a median error of 47% (0.09 eV; always guessing the measured median gives 34%), too strong in 6 of 14, with the right sign in 10 of 11 changes over 0.1 eV. Lone atoms' binding, nearly all on metals, had a median error of 26% (0.53 eV; always guessing the measured median gives 15%), too strong in 21 of 26, with the right sign in 48 of 62 changes over 0.1 eV. Whether the flat cluster of six is the lower gave the observed wetting in 50 of 59 pairs, and wrongly said 'wets' in 9 and 'does not wet' in 0, while guessing that metals alone are wetted gets 50. No nitride, silica or passivated face was among these. The search can miss a form's lowest cluster, and the slab, its mesh or a sheet's cell can be too small. A search of twice the effort from another seed, on 25 random pairs whose surface mostly stays intact, ended over 0.1 eV lower for 8 of 129 structures and as much higher for 1 (by at most 1.2 eV, or 11% of that one's binding against free atoms). It found 6 forms that the first hadn't, and missed 3. With a denser mesh (and a metal one layer thicker) or a wider sheet, the binding per atom of 12 clusters of four against free atoms moved by at most 0.09 eV (2%). Heaped less flat moved by at most 0.11 eV (10% of its mean size), but for one case whose new search missed the lowest heap, by 2.0 eV."], "members": [{"member": "2 atoms", "note": "Its own record lists doubts.", "r²SCAN+rVV10": -0.81, "PBEsol": -0.91, "rev-vdW-DF2": -0.8, "HSE06+D3(BJ)": -0.88}, {"member": "3 atoms", "note": "Its own record lists doubts.", "r²SCAN+rVV10": -0.16, "PBEsol": -0.18, "rev-vdW-DF2": -0.14}, {"member": "4 atoms", "note": "Its own record lists doubts.", "r²SCAN+rVV10": -0.47, "PBEsol": -0.5, "rev-vdW-DF2": -0.53}, {"member": "5 atoms", "note": "Its own record lists doubts.", "r²SCAN+rVV10": -0.42, "PBEsol": -0.46, "rev-vdW-DF2": -0.33}, {"member": "6 atoms", "note": "Its flat form's atoms differ in height by 1.4 Å, so that form isn't a level layer. A reacted structure lies 0.7 eV lower in r²SCAN+rVV10. Its own record lists doubts.", "r²SCAN+rVV10": -0.67, "PBEsol": -0.81, "rev-vdW-DF2": -0.79}], "agreement": {"margin": 0.05, "all methods": {"on_each_member's_sign": {"agree": 5, "disagree": 0}, "on_each_pair's_order": {"agree": 8, "disagree": 0, "too_close_to_tell": 2}}, "PBEsol against r²SCAN+rVV10": {"on_each_member's_sign": {"agree": 5, "disagree": 0}, "on_each_pair's_order": {"agree": 9, "disagree": 0, "too_close_to_tell": 1}, "mean_difference": -0.066, "mean_absolute_difference_as_percent_of_the_mean_size": 13.0, "mean_absolute_difference_in_changes_between_members_as_percent_of_their_mean_size": 20.0}, "rev-vdW-DF2 against r²SCAN+rVV10": {"on_each_member's_sign": {"agree": 5, "disagree": 0}, "on_each_pair's_order": {"agree": 8, "disagree": 0, "too_close_to_tell": 2}, "mean_difference": -0.012, "mean_absolute_difference_as_percent_of_the_mean_size": 11.9, "mean_absolute_difference_in_changes_between_members_as_percent_of_their_mean_size": 32.3}}}, {"quantity": "energy per atom over the bulk metal, in eV", "methods_and_checks": ["Slab DFT in our DFT code, on the lowest flat and heaped clusters that a search with learned potentials and DFT found. Each semilocal method relaxed those, and any hybrid's or VASP's values are single points. A positive binding is a gain. One that breaks or much stretches a bond of the slab counts as reacted, and is used only where no other was found, or where most clusters react. A cluster is heaped if an atom sits on top of others, or stands over 1.2 Å above one and clearly further from the slab, so an upright one counts. Any other is called flat, and can be tilted, puckered or even three-dimensional. Either may be a saddle. This method missed our own marks against measurements. In r²SCAN+rVV10, dimers' binding on metals had a median error of 47% (0.09 eV; always guessing the measured median gives 34%), too strong in 6 of 14, with the right sign in 10 of 11 changes over 0.1 eV. Lone atoms' binding, nearly all on metals, had a median error of 26% (0.53 eV; always guessing the measured median gives 15%), too strong in 21 of 26, with the right sign in 48 of 62 changes over 0.1 eV. Whether the flat cluster of six is the lower gave the observed wetting in 50 of 59 pairs, and wrongly said 'wets' in 9 and 'does not wet' in 0, while guessing that metals alone are wetted gets 50. No nitride, silica or passivated face was among these. The search can miss a form's lowest cluster, and the slab, its mesh or a sheet's cell can be too small. A search of twice the effort from another seed, on 25 random pairs whose surface mostly stays intact, ended over 0.1 eV lower for 8 of 129 structures and as much higher for 1 (by at most 1.2 eV, or 11% of that one's binding against free atoms). It found 6 forms that the first hadn't, and missed 3. With a denser mesh (and a metal one layer thicker) or a wider sheet, the binding per atom of 12 clusters of four against free atoms moved by at most 0.09 eV (2%). Heaped less flat moved by at most 0.11 eV (10% of its mean size), but for one case whose new search missed the lowest heap, by 2.0 eV."], "members": [{"member": "2 atoms", "note": "Its own record lists doubts.", "r²SCAN+rVV10": 1.03, "PBEsol": 0.67, "rev-vdW-DF2": 0.83}, {"member": "3 atoms", "note": "Its own record lists doubts.", "r²SCAN+rVV10": 0.95, "PBEsol": 0.58, "rev-vdW-DF2": 0.75}, {"member": "4 atoms", "note": "Its own record lists doubts.", "r²SCAN+rVV10": 0.99, "PBEsol": 0.61, "rev-vdW-DF2": 0.8}, {"member": "5 atoms", "note": "Its own record lists doubts.", "r²SCAN+rVV10": 1.0, "PBEsol": 0.62, "rev-vdW-DF2": 0.79}, {"member": "6 atoms", "note": "Its flat form's atoms differ in height by 1.4 Å, so that form isn't a level layer. A reacted structure lies 0.7 eV lower in r²SCAN+rVV10. Its own record lists doubts.", "r²SCAN+rVV10": 1.05, "PBEsol": 0.69, "rev-vdW-DF2": 0.86}], "agreement": {"margin": 0.04, "all methods": {"on_each_member's_sign": {"agree": 5, "disagree": 0}, "on_each_pair's_order": {"agree": 4, "disagree": 0, "too_close_to_tell": 6}}, "PBEsol against r²SCAN+rVV10": {"on_each_member's_sign": {"agree": 5, "disagree": 0}, "on_each_pair's_order": {"agree": 4, "disagree": 0, "too_close_to_tell": 6}, "mean_difference": -0.37, "mean_absolute_difference_as_percent_of_the_mean_size": 36.9, "mean_absolute_difference_in_changes_between_members_as_percent_of_their_mean_size": 25.0}, "rev-vdW-DF2 against r²SCAN+rVV10": {"on_each_member's_sign": {"agree": 5, "disagree": 0}, "on_each_pair's_order": {"agree": 4, "disagree": 0, "too_close_to_tell": 6}, "mean_difference": -0.198, "mean_absolute_difference_as_percent_of_the_mean_size": 19.7, "mean_absolute_difference_in_changes_between_members_as_percent_of_their_mean_size": 20.8}}}]}